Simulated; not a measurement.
{"series": "The ideal strength of polar orthorhombic crystals in tension along [0 0 1]", "what_changes": "the crystal", "about": "These values are gathered from the members' own records, and the series may have further members that aren't given here. A pair of members is compared in the methods that have both. The methods disagree on it if two put it in opposite orders, each by more than any stated margin, and it's otherwise too close to tell if one is within that margin. Signs are counted likewise. A percentage is null where the mean size is within the margin. Agreement between methods doesn't show that they're right.", "quantities": [{"quantity": "the peak stress, in GPa", "methods_and_checks": ["The ideal strength is the first peak of the true stress against the engineering strain, along a path that keeps the cell's periodicity and the symmetry that the load leaves. It is an upper bound for a crystal with no defects, and real ones usually fail far below it. Each functional followed its own path in VASP 6.6.1 (a patched build), but any value of HSE06's is an estimate from a single point. On the cases calculated so far, the main method missed its check against published measurements, most of them taken from abstracts or at second hand: the limit in tension should be at least the strength of the best whiskers, nanowires and sheets, and was 2.4 times that at the median of 31 axes. But it was over 10% below in 5, mostly fcc metals along [1 1 0], whose measurements are themselves doubtful. Over all, the order was right in 84% of the pairs whose measurements differ by over 30%."], "members": [{"member": "polar orthorhombic ZrO2", "note": "The functionals peak at very different strains, so they may not fail in the same way.", "r2SCAN": 21.4, "PBEsol": 21.4, "RPBE": 12.1, "HSE06": 22.8}, {"member": "polar orthorhombic HfO2", "note": "The functionals peak at very different strains, so they may not fail in the same way.", "r2SCAN": 26.6, "PBEsol": 25.8, "RPBE": 15.0, "HSE06": 27.2}], "agreement": {"margin": 0.2, "all methods": {"on_each_member's_sign": {"agree": 2, "disagree": 0}, "on_each_pair's_order": {"agree": 1, "disagree": 0}}, "PBEsol against r2SCAN": {"on_each_member's_sign": {"agree": 2, "disagree": 0}, "on_each_pair's_order": {"agree": 1, "disagree": 0}, "mean_difference": -0.4, "mean_absolute_difference_as_percent_of_the_mean_size": 1.7, "mean_absolute_difference_in_changes_between_members_as_percent_of_their_mean_size": 15.4}, "RPBE against r2SCAN": {"on_each_member's_sign": {"agree": 2, "disagree": 0}, "on_each_pair's_order": {"agree": 1, "disagree": 0}, "mean_difference": -10.4, "mean_absolute_difference_as_percent_of_the_mean_size": 43.5, "mean_absolute_difference_in_changes_between_members_as_percent_of_their_mean_size": 44.2}, "HSE06 against r2SCAN": {"on_each_member's_sign": {"agree": 2, "disagree": 0}, "on_each_pair's_order": {"agree": 1, "disagree": 0}, "mean_difference": 1.0, "mean_absolute_difference_as_percent_of_the_mean_size": 4.2, "mean_absolute_difference_in_changes_between_members_as_percent_of_their_mean_size": 15.4}}}, {"quantity": "the strain at the peak, in per cent", "methods_and_checks": ["The ideal strength is the first peak of the true stress against the engineering strain, along a path that keeps the cell's periodicity and the symmetry that the load leaves. It is an upper bound for a crystal with no defects, and real ones usually fail far below it. Each functional followed its own path in VASP 6.6.1 (a patched build), but any value of HSE06's is an estimate from a single point. On the cases calculated so far, the main method missed its check against published measurements, most of them taken from abstracts or at second hand: the limit in tension should be at least the strength of the best whiskers, nanowires and sheets, and was 2.4 times that at the median of 31 axes. But it was over 10% below in 5, mostly fcc metals along [1 1 0], whose measurements are themselves doubtful. Over all, the order was right in 84% of the pairs whose measurements differ by over 30%."], "members": [{"member": "polar orthorhombic ZrO2", "note": "The functionals peak at very different strains, so they may not fail in the same way.", "r2SCAN": 7.9, "PBEsol": 8.3, "RPBE": 4.4}, {"member": "polar orthorhombic HfO2", "note": "The functionals peak at very different strains, so they may not fail in the same way.", "r2SCAN": 9.1, "PBEsol": 9.2, "RPBE": 5.0}], "agreement": {"margin": 2.0, "all methods": {"on_each_member's_sign": {"agree": 2, "disagree": 0}, "on_each_pair's_order": {"agree": 0, "disagree": 0, "too_close_to_tell": 1}}, "PBEsol against r2SCAN": {"on_each_member's_sign": {"agree": 2, "disagree": 0}, "on_each_pair's_order": {"agree": 0, "disagree": 0, "too_close_to_tell": 1}, "mean_difference": 0.25, "mean_absolute_difference_as_percent_of_the_mean_size": 2.9, "mean_absolute_difference_in_changes_between_members_as_percent_of_their_mean_size": null}, "RPBE against r2SCAN": {"on_each_member's_sign": {"agree": 2, "disagree": 0}, "on_each_pair's_order": {"agree": 0, "disagree": 0, "too_close_to_tell": 1}, "mean_difference": -3.8, "mean_absolute_difference_as_percent_of_the_mean_size": 44.7, "mean_absolute_difference_in_changes_between_members_as_percent_of_their_mean_size": null}}}]}